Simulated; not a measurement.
{"property": "segregation of a dopant, solute or vacancy to a planar fault", "host": "Al", "host_structure": "fcc", "fault": "coherent twin boundary on (1 1 1)", "guest": "interstitial B", "series": ["Interstitials at the coherent twin boundary on (1 1 1) in fcc Al"], "definition": "A segregation energy is that of the cell with the guest at a site, less that with it at the reference, 8.1 Å from the fault's middle. A negative one means that the fault binds the guest.", "method": "r²SCAN in VASP 6.6.1, with plane waves and PAW, in a fixed periodic cell of 192 sites, in which the faults lie 18 Å apart and the guest 9.8 Å from its images. The learned potential PET-MAD, which knows no charge, relaxed 10 starts, in the empty spheres near the fault and far from it. r²SCAN relaxed every atom from 3 starts, among them the potential's lowest forms, with no shake to break a start's symmetry. It took the PAW files Al and B, and our own optimiser moved the atoms. Any Bader charges are critic2's, on VASP's grid, and any moments are within the PAW spheres. The plane waves had a cutoff of 400 eV, with Gaussian smearing of 0.2 eV, and energies are taken to zero width. It was relaxed on 4×4×1 k-points, and its energy is on 10×10×2. Each final structure was run with and without spin, on the coarser mesh, and the lower state kept. PBEsol and RPBE repeated the main sites as single points on r²SCAN's structures, at 400 and 400 eV. The structures were scaled by 1.007 for PBEsol and 1.018 for RPBE, which brings the pure host to that functional's own volume. There is no spin–orbit coupling, and no vibration or temperature. Neighbours are listed out to 3.44 Å, or to 1.22 times the nearest one's distance if that is more. The clean fault's and the perfect crystal's values are from smaller cells, with their own meshes and cutoffs.", "known_errors": "These segregation energies haven't been checked against measurements. Wider or longer cells, or denser k-meshes, moved the energies of ten substitutional solutes in nonmagnetic elemental metals by 0.005 eV (5%) on average, and at most by 0.02. Larger cells weren't tried in compounds. A search with three times the starts and no symmetry changed one of 13 cases drawn at random, none of them an interstitial, by over 0.01 eV. That was Ni in TiN, by 0.06, which can leave its site in several directions. A metal's expansion is an estimate, corrected by the finer mesh's stress and a guessed stiffness, and can differ by 0.05 Å from its relaxed structure's. Any checks and tests that are quoted were made in another program, our DFT code, on like cells. On six nonmagnetic solutes in metals, the two programs' segregation energies differed on average by 0.005 eV (6%) in r²SCAN, and 0.006 (9%) in PBEsol and RPBE.", "segregation_energy_on_the_lowest_site_found_in_the_fault's_own_layers_eV": {"r2SCAN": -0.24, "PBEsol": -0.235, "RPBE": -0.236}, "agreement": "The methods agree on the sign. They span 0.005, or 2% of their mean size.", "sites": [{"height_ang": -1.23, "segregation_energy_eV": {"r2SCAN": -0.24, "PBEsol": -0.235, "RPBE": -0.236}, "r2SCAN": {"neighbours_ang": "3 Al at 2.107, 3 Al at 2.131", "bader_charge_e": -3.6, "segregation_on_the_coarser_mesh_eV": -0.251}}, {"height_ang": -3.47, "segregation_energy_eV": {"r2SCAN": -0.003}, "r2SCAN": {"neighbours_ang": "6 Al at 2.121", "bader_charge_e": -3.6, "segregation_on_the_coarser_mesh_eV": -0.017}}, {"height_ang": -8.08, "role": "the reference", "stands_at_eV": 0.0, "r2SCAN": {"neighbours_ang": "6 Al at 2.121", "bader_charge_e": -3.6}}], "relaxation_volume_at_the_reference_from_the_cell's_pressure_r2SCAN_ang3": 10.4, "clean_fault_r2SCAN": {"energy_mJ_per_m2": 64.7, "expansion_along_the_normal_ang": 0.02, "volume_for_each_site_ang3": 15.91}, "perfect_crystal_r2SCAN": {"space_group": "Fm-3m (225)", "unstrained_cell_to_which_the_indices_refer": {"a_ang": 3.989, "b_ang": 3.989, "c_ang": 3.989, "alpha": 90.0, "beta": 90.0, "gamma": 90.0}, "bulk_modulus_at_fixed_shape_and_sites_GPa": 93}, "structures_r2SCAN": {"about": "The atoms are those nearest the guest, in Å from it, with z along the fault's normal.", "cell_ang": [[8.462, -4.885, 0.0], [0.0, 9.771, 0.0], [0.0, 0.0, 36.941]], "at_a_height_of_-1.23_ang": ["B 0.000 0.000 0.000", "Al -1.511 0.872 -1.182", "Al 0.000 -1.745 -1.182", "Al 1.511 0.872 -1.182", "Al -1.471 -0.849 1.286", "Al 0.000 1.698 1.286", "Al 1.471 -0.849 1.286", "Al 0.000 0.000 -3.485", "Al -2.868 -1.656 -1.119", "Al 2.868 -1.656 -1.119", "Al 0.000 3.312 -1.119", "Al 2.854 1.648 1.265", "Al 0.000 -3.296 1.265", "Al -2.854 1.648 1.265", "Al -1.418 0.819 3.557", "Al 0.000 -1.637 3.557", "Al 1.418 0.819 3.557", "Al 1.402 2.456 -3.425", "Al 2.828 -0.014 -3.425", "Al -1.426 -2.442 -3.425", "Al 1.426 -2.442 -3.425", "Al -2.828 -0.014 -3.425", "Al -1.402 2.456 -3.425", "Al -2.819 3.269 -1.089", "Al 1.421 -4.076 -1.089", "Al -1.415 4.068 1.233", "Al 2.816 -3.260 1.233", "Al -2.837 -1.638 3.585", "Al 2.837 -1.638 3.585", "Al 0.000 3.276 3.585"], "at_the_reference": ["B 0.000 0.000 0.000", "Al -1.493 -0.862 -1.235", "Al 0.000 1.724 -1.235", "Al 1.493 -0.862 -1.235", "Al -1.492 0.862 1.236", "Al 1.492 0.862 1.236", "Al 0.000 -1.723 1.236", "Al -2.863 1.653 -1.181", "Al 2.863 1.653 -1.181", "Al 0.000 -3.306 -1.181", "Al 0.000 3.307 1.181", "Al -2.864 -1.653 1.181", "Al 2.864 -1.653 1.181", "Al 0.000 0.000 -3.535", "Al 0.000 0.000 3.539", "Al -1.420 4.070 -1.151", "Al 2.815 -3.265 -1.151", "Al 1.420 -4.071 1.153", "Al -2.816 3.265 1.153", "Al -2.827 0.012 -3.485", "Al -1.424 2.442 -3.485", "Al 1.424 2.442 -3.485", "Al 2.827 0.012 -3.485", "Al -1.403 -2.454 -3.485", "Al 1.403 -2.454 -3.485", "Al -2.826 -0.011 3.490", "Al -1.403 2.453 3.490", "Al 1.403 2.453 3.490", "Al 2.826 -0.011 3.490", "Al -1.423 -2.442 3.490"]}, "run_times": ["r²SCAN relaxation of the perfect crystal, in VASP (1 atoms): 258 s on 16 vCPUs (AMD EPYC).", "r²SCAN relaxation of a fault, with single points of it and of the perfect crystal, in VASP (16 atoms): 1,008 s on 32 vCPUs (AMD EPYC).", "a search of a guest's sites and forms on the learned potential PET-MAD (192 atoms): 148 s on 16 vCPUs (AMD EPYC).", "r²SCAN runs of the wide cell without a guest, in VASP, 2 runs (192 atoms): 3,108 to 6,340 s each on 32 vCPUs (AMD EPYC, Intel Xeon).", "r²SCAN relaxation and single point of a guest at one site, in VASP, 3 runs (193 atoms): 6,073 to 54,948 s each on 32 vCPUs (AMD EPYC, Intel Xeon).", "PBEsol search for the perfect crystal's volume, in VASP (1 atoms): 50 s on 16 vCPUs (AMD EPYC).", "PBEsol single points on r²SCAN's structures, in VASP, 2 runs (193 atoms): 6,353 to 8,253 s each on 32 vCPUs (AMD EPYC, Intel Xeon).", "RPBE search for the perfect crystal's volume, in VASP (1 atoms): 55 s on 16 vCPUs (AMD EPYC).", "RPBE single points on r²SCAN's structures, in VASP, 2 runs (193 atoms): 6,284 to 7,030 s each on 32 vCPUs (Intel Xeon)."]}